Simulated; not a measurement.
{"formula": "Na6MgS4", "space_group": "P6_3mc", "property": "band gap", "method": {"name": "HSE06, without phonons or spin–orbit coupling, but for the values that name the coupling", "program": "dft", "known_error": "In our tests on 150 semiconductors to which it gave 1 to 4 eV, HSE06 missed the measured gap by 0.3 eV on average, and was up to about 1 eV too narrow in ionic ones."}, "structure": {"cell": {"a": 9.001, "c": 6.933}, "sites": [["Na", "6c", 0.146, 0.854, 0], ["Na", "6c", 0.467, 0.533, 0.3301], ["Mg", "2b", "1/3", "2/3", 0.713], ["S", "2b", "1/3", "2/3", 0.0632], ["S", "6c", 0.1856, 0.8144, 0.6041]], "relaxed_in": "r²SCAN", "starting_structure": "a guess, made by putting other elements into another crystal's structure, and relaxing or resizing it with learned potentials"}, "values": {"band_gap_eV": 3.56, "gap_type": "direct", "valence_top_at": "Γ", "conduction_bottom_at": "Γ", "least_direct_gap_eV": 3.56, "band_gap_with_spin_orbit_eV": 3.56}, "ground_state": {"method": "r²SCAN", "program": "dft", "energy_above_hull_meV_per_atom": 0, "band_gap_eV": 3.17, "magnetic_order": "none"}, "notes_on_the_results": {"notes": ["Spin–orbit coupling doesn't change the gap in r²SCAN on this structure, and so is taken not to change HSE06's."]}, "run_times": {"this_property": ["HSE06 single point with band energies (22 atoms, 12 k-points, bands at 4 k-points): 32 s on 16 vCPUs (Intel Xeon).", "r²SCAN+SOC single point with band energies (22 atoms, 36 k-points, with a search for the band edges over many further k-points): 2.2 min on 16 vCPUs (Intel Xeon).", "Together these used 43 vCPU-minutes.", "Of these, the runs added for a study of the band edges with spin–orbit coupling (methods run: r²SCAN+SOC) used 35 vCPU-minutes.", "A calculation may also rest on runs that weren't added for it."]}}